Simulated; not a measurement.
{"formula": "Rb2Li4Gd4S9", "space_group": "C2/m", "property": "magnetic ground state among collinear orders", "method": {"name": "r²SCAN", "program": "dft", "known_error": "On compounds whose moments are Gd's in our tests, it told rightly whether a magnet has a net moment or is an antiferromagnet in 74 of 88, and gave a net moment to 14 of the 68 antiferromagnets. Its competing phases and elements may have used any of our builds. Put on one zero, their energies agreed within 0.13 meV per atom in nine of ten, but about one magnetic run in fifty ended in another state."}, "notes": ["The moments are spins alone, and a site's is that within a sphere whose radius is about 0.4 of its atom's shortest bond.", "A label such as Gd1 counts that element's sites, in the structure's order.", "The gap in r²SCAN is typically 20 to 30% too narrow, by our tests."], "caution": "Some of these results are doubtful; see the notes after them.", "values": {"magnetic_order": "antiferromagnetic", "kind_of_order_is_decided_in_this_method": true, "net_moment_μB_per_formula_unit": 0.0, "site_moments_μB": {"Gd1": [6.96, -6.96], "Gd2": [6.96, -6.96]}, "list_of_orders": [{"order": "the ground state's order (spins opposed in none of the Gd1–Gd1 pairs at 4.06 Å, none of the Gd2–Gd2 pairs at 4.06 Å, all at 4.11 Å, all of the Gd1–Gd2 pairs at 5.29 Å, all of the Gd2–Gd2 pairs at 5.78 Å and all of the Gd1–Gd1 pairs at 6.38 Å)", "energy_meV_per_magnetic_atom": -2.6}, {"order": "spins opposed in all of the Gd1–Gd1 pairs at 4.06 Å, all of the Gd2–Gd2 pairs at 4.06 Å, none at 4.11 Å, all of the Gd1–Gd2 pairs at 5.29 Å, all of the Gd2–Gd2 pairs at 5.78 Å and none of the Gd1–Gd1 pairs at 6.38 Å", "energy_meV_per_magnetic_atom": -2.6}, {"order": "spins opposed in all of the Gd1–Gd1 pairs at 4.06 Å, all of the Gd2–Gd2 pairs at 4.06 Å, none at 4.11 Å, all of the Gd1–Gd2 pairs at 5.29 Å, all of the Gd2–Gd2 pairs at 5.78 Å and all of the Gd1–Gd1 pairs at 6.38 Å", "energy_meV_per_magnetic_atom": -2.6}, {"order": "parallel spins", "energy_meV_per_magnetic_atom": 0}]}, "structure": {"cell": {"a": 14.217, "b": 4.065, "c": 16.334, "beta": 109.57}, "sites": [["Rb", "4i", 0.0238, 0, 0.7743], ["Li", "4i", 0.2563, 0, 0.2303], ["Li", "4i", 0.4378, 0, 0.5462], ["Gd", "4i", 0.2338, 0, 0.6054], ["Gd", "4i", 0.3467, 0, 0.9484], ["S", "2a", 0, 0, 0], ["S", "4i", 0.1447, 0, 0.4256], ["S", "4i", 0.2935, 0, 0.0976], ["S", "4i", 0.3375, 0, 0.7792], ["S", "4i", 0.3871, 0, 0.3777]], "relaxed_in": "r²SCAN", "starting_structure": "a guess, made by putting other elements into another crystal's structure, and relaxing or resizing it with learned potentials"}, "ground_state": {"method": "r²SCAN", "program": "dft", "energy_above_hull_meV_per_atom": 5}, "notes_on_the_results": {"notes": ["By their coarse meshes of k-points, the list's energies can be several meV off.", "Spins are parallel out to 4.06 Å, and opposed in all of the Gd2–Gd2 pairs at 4.11 Å and in all of the Gd1–Gd1 pairs at 4.15 Å. The spins form alternating (1 0 −1) layers, 2.8 to 3.3 Å apart. The pairs that S bridges at over 140° are Gd–S–Gd at 5.29 Å (152°) and 5.78 Å (180°), all opposed.", "This is the lowest state found from 26 collinear starts. The list's distances and energies, per Gd, are from rougher runs with fewer k-points, on the structure relaxed from parallel spins. With the full k-points, and relaxed only where that promised a gain, this state lies 2.6 meV per Gd below parallel spins. Relaxing this order promised next to no gain, so its structure is the one to which the parallel start relaxed. The list leaves out further states, from −2.1 up."]}}